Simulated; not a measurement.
{"reaction": "Rh(CH2CHCHCH2)Cp + HCOOH → Rh(CH2CHCHCH2)(HCOO) + CpH", "what": "Protolysis in the gas: the HCOO of HCOOH takes the place of Cp on Rh, and that leaves with its H.", "abbreviations": {"CpH": "cyclopentadiene, C5H6", "Cp": "cyclopentadienyl, C5H5", "CH2CHCHCH2": "butadiene", "HCOO": "formate"}, "about": "One reaction of two uncharged molecules in the gas. The first is a precursor for atomic layer or chemical vapour deposition, a fragment of one or the product of its earlier exchanges, and the other a co-reactant, etchant, by-product or radical that it may meet. Such reactions run where doses overlap, and are only analogues of those on a surface. The reaction was listed by rule, so the same pair may react faster in another way, and its molecules may never have been made. Each is taken as a monomer, though some, such as BH3 and many of Al's, dimerise. Formulas show which atoms are joined, and no multiple bonds.", "method": {"program": "PySCF 2.15.1, in Gaussian basis sets with density fitting. Elements beyond Kr have scalar-relativistic core potentials, and lighter ones no relativity.", "search": "The learned potential OrbMol-v2 searched each molecule's shapes, conformers and spins. It sought the path from random guesses with the bonds half made, and by drawing the free molecules together, and followed each saddle down on both sides. Isomers of one complex are taken to interconvert freely.", "structures": "The lowest few forms of each molecule and the lowest path's saddles were relaxed in ωB97X-D3(BJ), in def2-TZVP with def2-SVP on C and H. So were that path's intermediates, and the reactants' complex and the deepest one where the potential binds them by over 34 kJ/mol, in one whole spin. That functional also gave the harmonic vibrations (by finite differences), the dipoles, the Mayer bond orders and the Hirshfeld charges, whose free atoms are spherical, spin-restricted Hartree–Fock ones.", "energies": "Single points on those structures in def2-TZVPD, with no counterpoise correction. ωB97M-V is the main method, and each molecule has the spin that is lowest in it. Open shells are unrestricted, and so is a singlet saddle, pair's complex or molecule with a partly filled d shell, where ωB97X-D3(BJ) finds that lower. Those states were tested for stability only in that functional, from which the others start. The d⁰ molecules of Cr, Ru and Os were tested too, unless a doubt says otherwise, but are taken as open shells only where all four functionals prefer that by 8 kJ/mol or more, since exact exchange favours it. Other singlet molecules are restricted and untested. r²SCAN has no exact exchange, and usually puts barriers too low. Spin–orbit coupling is left out, but for the levels of free O, OH and halogen atoms, which are from separate first-order PBE0 runs in our DFT code.", "CCSD(T)": "On restricted Hartree–Fock orbitals with a frozen core, in def2-TZVPP, plus MP2's change on going to def2-QZVPP. It isn't extrapolated to a complete basis. Transition metals' outer s and p shells, and the d shells of Ga to Br and In to I, are correlated in these valence bases with no counterpoise correction, which overbinds their saddles and complexes (by up to 26 kJ/mol, or 39%, in a few tests in MP2).", "thermal_terms": "Ideal gases at 1 bar, of rigid rotors with unscaled harmonic vibrations, each in one conformer. The entropy of modes under about 100 cm⁻¹ is damped by Grimme's formula. All the methods share these terms.", "rates": "Transition-state theory from the free reactants over each saddle, with Eckart's tunnelling. That is in series with their meeting, as hard spheres 5 Å across, and with the products' parting, by detailed balance with such a meeting (or for a single product, with its falling apart at kT/h). They're forward rates, in the limit of high pressure, with any complex in a steady state. An error of 10 kJ/mol changes one eightfold at 300 °C. The shared entropies' error can be tenfold too, and isn't in the spread."}, "known_errors": ["Against measurements on small molecules, ωB97M-V missed three of our five marks. Its reaction enthalpies are off by 7 kJ/mol on average (8%) in 27 cases with no transition metal, which passed, and by 20 (24%) in 14 with one, which missed. Its 16 rates of abstraction are off threefold on average, which passed. Its 12 other rates are off twentyfold, and their changes between like cases by 106%, which missed. The worst are its only two of transition metals: Ti(NMe2)4 with NH3 is ten million times too slow, for no known reason, and Fe(CO)4 with H2, which changes spin, 20,000 times too fast. Its 20 activation energies are off by 7 kJ/mol (42%), which missed. In that order CCSD(T), which lacks that Ti case, is off by 6%, 16%, elevenfold, eightfold and 21%. Four more cases have no calculated rate. Nearly all the rates are of silanes and germanes, and none is of Mo, W, Ru, Rh or Ir, nor of an exchange between centres, a silylation, an addition to an oxo or a transfer of O.", "In 47 random cases with a rate, most of them small, a separate search from other random starts gave one over ten times higher in 1 (2%), by 300,000 times, and over ten times lower in 2.", "DFT refines only the potential's lowest saddle for a stage, unless that fails. "], "molecules": {"Rh(CH2CHCHCH2)Cp": {"spin": "singlet", "reacting_bonds": ["Rh–C 2.20 Å, order 0.41; summed over that group's 5 donor atoms, 1.89"], "charges_e": ["Rh +0.34"], "dipole_D": 0.78, "symmetry_number": 1}, "HCOOH": {"spin": "singlet", "reacting_bonds": ["H–O 0.97 Å, order 0.95"], "dipole_D": 1.52, "symmetry_number": 1}, "Rh(CH2CHCHCH2)(HCOO)": {"spin": "singlet", "reacting_bonds": ["Rh–O 2.14 Å, order 0.39; summed over that group's 2 donor atoms, 0.78"], "charges_e": ["Rh +0.36"], "dipole_D": 2.5, "symmetry_number": 1}, "CpH": {"spin": "singlet", "reacting_bonds": ["H–C 1.11 Å, order 0.92"], "dipole_D": 0.49, "symmetry_number": 2}}, "reaction_enthalpy_at_298_K_kJ_mol": {"ωB97M-V": 96.3, "PW6B95-D3(BJ)": 101.7, "PBE0-D3(BJ)": 105.0, "r²SCAN-D4": 93.2, "CCSD(T)": 105.1, "range": "11.9 kJ/mol, 12% of their mean size", "signs": "agree"}, "of_which_zero_point_kJ_mol": -4.1, "reaction_entropy_at_298_K_J_mol_K": 10.1, "ωB97M-V_reaction_free_energy_at_1_bar_kJ_mol": {"100 °C": 92.6, "200 °C": 91.7, "300 °C": 90.9, "400 °C": 90.0}, "paths": [{"whole_spin": "singlet", "tries": 160, "path": "The lowest found. A lower one may exist.", "stages": [{"saddle_between": "the reactants' complex and the products' complex, by descents on the potential, whose saddle is like this one", "imaginary_mode_cm-1": "1486i", "enthalpy_over_the_free_reactants_at_298_K_kJ_mol": {"ωB97M-V": 115.2, "PW6B95-D3(BJ)": 118.2, "PBE0-D3(BJ)": 103.6, "r²SCAN-D4": 83.6, "range": "34.6 kJ/mol, 33% of their mean size", "signs": "agree"}, "of_which_zero_point_kJ_mol": -12.3, "entropy_at_298_K_J_mol_K": -171.1, "parting": ["Rh–C 2.31 Å, order 0.37; summed over that group's 5 donor atoms, 0.82", "H–O 1.25 Å, order 0.43"], "forming": ["Rh–O 2.13 Å, order 0.30; summed over that group's 2 donor atoms, 0.33", "H–C 1.40 Å, order 0.46"], "charge_on_the_first_reactants_atoms_e": 0.14, "structure_Å": "Rh 0.00 0.00 0.00; C -1.37 1.62 0.22; H -1.07 2.35 -0.52; H -2.44 1.37 0.23; C -0.64 1.41 1.41; H -1.11 1.05 2.33; C 0.80 1.38 1.31; H 1.38 1.02 2.16; C 1.39 1.57 0.03; H 1.03 2.35 -0.65; H 2.45 1.34 -0.07; C 0.76 -2.39 -1.85; H 0.36 -2.42 -2.86; C 0.65 -3.38 -0.89; H 0.13 -4.33 -1.02; C 1.19 -2.90 0.36; H 1.59 -3.55 1.15; C 1.75 -1.60 0.08; H 2.45 -1.07 0.73; C 1.46 -1.28 -1.26; H 1.87 -0.43 -1.82; O -1.70 -1.27 -0.19; C -1.99 -2.14 0.66; H -3.06 -2.44 0.73; O -1.20 -2.72 1.46; H -0.05 -2.68 0.99"}], "lowest_complexes_found": [{"what": "the reactants' complex", "enthalpy_over_the_free_reactants_at_298_K_kJ_mol": {"ωB97M-V": -34.8, "PW6B95-D3(BJ)": -33.1, "PBE0-D3(BJ)": -35.1, "r²SCAN-D4": -36.5, "range": "3.4 kJ/mol, 10% of their mean size", "signs": "agree"}, "entropy_at_298_K_J_mol_K": -154.7, "parting": ["Rh–C 2.20 Å, order 0.41; summed over that group's 5 donor atoms, 1.98", "H–O 0.99 Å, order 0.89"], "forming": ["Rh–O 3.43 Å, order 0.00", "H–C 2.65 Å, order 0.03"], "charge_on_the_first_reactants_atoms_e": 0.07}]}], "rates": {"°C": [100, 200, 300, 400], "log10_rate_constant_cm3_per_molecule_and_s": {"ωB97M-V": [-31.0, -27.6, -25.4, -23.7], "PW6B95-D3(BJ)": [-31.4, -28.0, -25.7, -24.0], "PBE0-D3(BJ)": [-29.9, -26.7, -24.6, -23.0], "r²SCAN-D4": [-27.1, -24.5, -22.7, -21.5], "range": [4.3, 3.5, 3.0, 2.5]}, "ωB97M-V_log10_chance_per_collision": [-21.5, -18.2, -16.0, -14.4], "ωB97M-V_limited_at_300_°C_by": "a saddle", "ωB97M-V_tunnelling_factor_at_the_highest_saddle": [3.6, 2.2, 1.7, 1.5]}, "run_times": ["search over shapes, conformers and spins, with the learned potential OrbMol-v2, 4 runs (5 to 21 atoms): 20 to 123 s each on 4 vCPUs (AMD EPYC).", "ωB97X-D3(BJ) relaxations and vibrations, and single points in four functionals, in PySCF, 2 runs (15 to 21 atoms): 666 to 1,569 s each on 8 vCPUs (AMD EPYC).", "ωB97X-D3(BJ) relaxations and vibrations, and single points in four functionals, in PySCF, 2 runs (5 to 11 atoms): 63 to 154 s each on 4 vCPUs (AMD EPYC).", "search for a reaction's path, with the learned potential OrbMol-v2, 2 runs (26 atoms): 1,392 to 1,541 s each on 16 vCPUs (AMD EPYC).", "ωB97X-D3(BJ) saddle search and vibrations, and single points in four functionals, in PySCF (26 atoms): 2,752 s on 16 vCPUs (AMD EPYC).", "ωB97X-D3(BJ) relaxation of a complex, its vibrations, and single points in four functionals, in PySCF (26 atoms): 2,538 s on 16 vCPUs (AMD EPYC).", "CCSD(T) in a triple-zeta basis, and MP2 in that and a quadruple-zeta one, in PySCF, 2 runs (15 to 21 atoms): 4,408 to 12,589 s each on 32 vCPUs (AMD EPYC, Intel Xeon).", "CCSD(T) in a triple-zeta basis, and MP2 in that and a quadruple-zeta one, in PySCF (5 atoms): 26 s on 4 vCPUs (AMD EPYC).", "CCSD(T) in a triple-zeta basis, and MP2 in that and a quadruple-zeta one, in PySCF (11 atoms): 295 s on 8 vCPUs (AMD EPYC)."]}